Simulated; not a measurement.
{"formula": "Ag3BiO4", "space_group": "P-43n", "property": "plasma frequency and Fermi velocity", "method": {"name": "r²SCAN", "program": "The DFT code and BoltzTraP2 26.3.1", "known_error": "In our tests on 28 metals, its plasma frequencies missed the measured ones by 13% in the median and were mostly too high, most of all in the magnets Fe and FeSn, at 1.7 and 2.6 times the measured."}, "notes": ["BoltzTraP2 interpolated the bands from 56 irreducible k-points. The sums over the Fermi surface are at 300 K, without spin–orbit coupling. The plasma frequency is Drude's, unscreened. All electrons are taken to have one mean free path λ, which isn't calculated. Correlations that make electrons heavier are left out."], "values": {"plasma_frequency_eV": 2.08, "rms_fermi_velocity_1e5_m_per_s": 2.21, "resistivity_times_mean_free_path_1e-16_ohm_m2": 28.2}, "structure": {"cell": {"a": 6.133}, "sites": [["Ag", "6c", 0.25, 0.5, 0], ["Bi", "2a", 0, 0, 0], ["O", "8e", 0.2209, 0.2209, 0.2209]], "relaxed_in": "r²SCAN", "starting_structure": "a guess, made by putting other elements into another crystal's structure, and relaxing or resizing it with learned potentials"}, "ground_state": {"method": "r²SCAN", "program": "dft", "energy_above_hull_meV_per_atom": 98, "magnetic_order": "none"}, "run_times": {"this_property": ["r²SCAN single point with band energies (16 atoms, 256 k-points, bands at 28 k-points): 27 s on 4 vCPUs (AMD EPYC).", "r²SCAN single point with band energies, 2 runs (16 atoms, 256 k-points): 11 s (bands at 56 k-points) and 36 s (bands at 320 k-points) on 16 vCPUs (AMD EPYC).", "BoltzTraP2, band interpolation and Boltzmann transport, 2 runs (16 atoms, 6 bands): 3 s (28 irreducible k-points) and 3 s (56 irreducible k-points) on 4 vCPUs (Intel Xeon).", "Together these used 15 vCPU-minutes."]}}